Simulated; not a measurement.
{"material": "P2₁/c Ag₂SiS₃(001) on Fm-3m Li₃Sb(100)", "family": "junctions of semiconductors and insulators", "design": {"substrate": "Li3Sb", "film": "Ag2SiS3", "fit": 1}, "method": "One abrupt interface between two stoichiometric slabs in vacuum, at 0 K, with the film strained to the substrate. Indices are on the axes of each space group's standard setting. Each crystal was relaxed beforehand in r²SCAN+rVV10 in VASP. The learned potential PET-MAD ranked its faces and endings, and with D3 chose the arrangement, and but for magnetic metals and some other magnets set the film's thinning and inner displacements and each slab's far face, which DFT holds as they are. r²SCAN+rVV10 in our DFT code (PAW, 480 eV, dipole correction) relaxed up to 6 Å on each side of the interface, and the same atoms of each slab alone, for up to three pairs of endings. The values are those of the pair with the highest work of separation less the cost of its two cuts, which is the potential's less what the bare slabs gain in DFT. Band edges are those of the unstrained bulk crystals in HSE06, plus any spin–orbit shift from r²SCAN in VASP, lined up by the atoms' potentials in each slab's middle, and followed to the interface along any field there.", "check_against_measurements": {"summary": "The valence offsets were compared with published measurements on 103 pairs, whatever face was measured, and the conduction offsets on 40, many of them derived from measured gaps. They were 0.91 and 0.93 eV off (root mean square). Half of the valence offsets were within 0.38 eV, but 19 missed by over 1 eV, and the worst by 3.9 eV. Sorted afterwards, those with a face that is said to be made neutral by a partly filled plane, or with a warning of a field, did no better than predicting no change, and those with a gap of over 6 eV were about 1.2 eV off. The work and the dipole are unchecked. About a fifth of the library was added after this comparison: most of its magnets, ordered alloys and semimetals, every crystal of over 24 atoms, and those with Pr, Nd or a noble gas.", "properties": {"valence offset": {"bar": "missed, with a mean error in a change of 0.92 eV, against a bar of 0.35 and 1.76 for predicting no change", "least_change_taken_as_resolved": "0.95 eV"}, "conduction offset": {"bar": "missed, with a mean error in a change of 0.70 eV, against a bar of 0.35 and 1.42 for predicting no change", "least_change_taken_as_resolved": "0.95 eV"}}}, "known_limit": "Our DFT code often warns that a k-mesh, which is shifted off Γ, lacks the crystal's symmetry. For 107 bulk crystals with that warning, the HSE06 gaps were within 0.1 eV of VASP's. Its effect on the slabs is untested.", "warnings": ["Nothing tests how far the two crystals would react in time, or whether this interface could be grown. Other faces, endings or oxygen contents can give very different values."], "caution": "Some of these results are doubtful; see the notes after them.", "substrate": {"formula": "Li3Sb", "space_group": "Fm-3m", "lattice_lengths_A": [6.526, 6.526, 6.526], "face": "(100)", "cells_in_the_ending": 1, "outer_planes_before_relaxing": "Li, LiSb at 1.6 Å (the cut goes through a plane of Li₂, and leaves it partly filled, with Li)", "on_the_relaxed_bare_face": "each element's outermost atom lies at a depth of 0.0 Å for Li and 1.4 Å for Sb", "hse06_gap_eV": 1.03, "r2scan_rvv10_gap_without_spin_orbit_coupling_eV": 1.08, "spin_orbit_coupling_included": true, "bare_ionisation_energy_eV": 2.69, "bare_electron_affinity_eV": 1.66}, "film": {"formula": "Ag2SiS3", "space_group": "P2_1/c", "lattice_lengths_A": [6.587, 6.612, 13.043], "face": "(001)", "cells_in_the_ending": 1, "outer_planes_before_relaxing": "Ag, S₂ at 1.1 Å, Ag at 1.6 Å, Si₂S at 2.8 Å (the cut goes through a plane of Ag₂, and leaves it partly filled, with Ag)", "on_the_relaxed_bare_face": "each element's outermost atom lies at a depth of 0.0 Å for Ag, 0.2 Å for S and 2.0 Å for Si", "note": "The lattice lengths are the unstrained crystal's, and the bare levels the strained film's.", "hse06_gap_eV": 2.51, "r2scan_rvv10_gap_without_spin_orbit_coupling_eV": 1.82, "spin_orbit_coupling_included": true, "bare_ionisation_energy_eV": 6.1, "bare_electron_affinity_eV": 3.6}, "fit": "1 cell of Ag₂SiS₃(001) on 2 of Li₃Sb(100), with [010] along [001], in 42.6 Å² and 104 atoms; the film is strained by −0.9% and −1.3% in the plane and +1.6% along its normal", "values": {"valence_offset_eV": -2.22, "conduction_offset_eV": -0.74, "work_of_separation_J_per_m2": 1.57, "shortest_distance_across_A": 2.5, "interface_dipole_eV": 1.2, "alignment": "staggered (type II), with the lower conduction edge in Ag₂SiS₃ and the higher valence edge in Li₃Sb"}, "standard_errors": {}, "definitions": {"valence_offset_eV": "The film's valence edge less the substrate's.", "conduction_offset_eV": "The film's conduction edge less the substrate's.", "work_of_separation_J_per_m2": "The energy to part the interface into two relaxed slabs, with the film still strained.", "shortest_distance_across_A": "The shortest distance between an atom of the substrate and one of the film.", "interface_dipole_eV": "How far joining raises the film's levels against the substrate's, from where a common vacuum level puts them."}, "search": ["the learned potential PET-MAD, with D3's dispersion, relaxed 32 placings of 2 pairs of endings, and has a work of separation of 1.76 J/m² for this one", "Li₃Sb ends, before relaxing and in one cell of its face, in Li, LiSb at 1.6 Å (the cut goes through a plane of Li₂, and leaves it partly filled, with Li)", "Ag₂SiS₃ ends, before relaxing and in one cell of its face, in Ag, S₂ at 1.1 Å, Ag at 1.6 Å, Si₂S at 2.8 Å (the cut goes through a plane of Ag₂, and leaves it partly filled, with Ag)"], "other_endings": ["in the same DFT with Ag₂SiS₃ ending in Ag, S₂ at 1.2 Å, Ag at 1.7 Å, Si₂S at 2.8 Å (the cut goes through a plane of Ag₂, and leaves it partly filled, with Ag), which ranks 0.00 J/m² behind: valence offset −2.22 eV, conduction offset −0.74 eV, dipole +1.19 eV and work of separation 1.56 J/m², with a bare ionisation energy of 6.09 eV for Ag₂SiS₃ and S–Li nearest across (its joined cell's furthest atom, of Ag, moved 3.33 Å; less sure, for a rearranged joined cell)", "another pair of endings ties with the first, in this ranking or in the potential's alone, so its values could have come first"], "bonding": "shortest distance across 2.50 Å (S–Li, the film's atom first); contacts within 1.17 times their covalent radii and 0.7 Å of both atoms' shortest: S–Li 16.4 per nm² at 2.50–2.71 Å, Ag–Sb 7.0 per nm² at 2.71–2.74 Å, Ag–Li 14.1 per nm² at 2.75–3.02 Å", "structure": {"cell_A": [[4.614, 4.614, 0.0], [-4.614, 4.614, 0.0], [0.0, 0.0, 60.48]], "symbols": "Li Li Sb Li Li Li Sb Li Li Li Sb Li Li Li Sb Li Li Li Sb Li Li Li Sb Li Li Li Sb Li Li Li Sb Li Li Li Sb Li Li Li Sb Li Li Li Sb Li Li Li Sb Li Li Li Sb Li Li Li Sb Li Ag S S Ag S Si Si S Ag S S Ag Ag S S Ag S Si Si S Ag S S Ag Ag S S Ag S Si Si S Ag S S Ag Ag S S Ag S Si Si S Ag S S Ag", "substrate_atoms": 56, "positions_from_the_learned_potential_A": [[0.0, 2.28, 7.66], [0.0, 9.21, 9.35], [2.31, 2.32, 9.04], [-2.3, 4.62, 10.7], [0.0, 2.3, 10.73], [-2.31, 6.92, 12.32], [4.61, 4.61, 12.34], [0.0, 2.31, 13.93], [-2.31, 4.61, 13.93], [0.0, 0.0, 15.56], [2.31, 2.31, 15.56], [-2.31, 4.61, 17.19], [0.0, 2.31, 17.19], [2.31, 2.31, 18.82], [0.0, 0.0, 18.82], [0.0, 2.31, 20.45], [-2.31, 4.61, 20.45], [0.0, 0.0, 22.08], [2.31, 2.31, 22.08], [-2.31, 4.61, 23.71], [0.0, 2.31, 23.71], [2.31, 2.38, 25.33], [4.59, 4.62, 25.29], [-0.02, 2.32, 26.98], [-2.31, 4.59, 26.81], [-4.26, 4.58, 28.84], [-2.33, 6.8, 28.44], [-0.33, 2.36, 30.51], [0.0, 6.89, 7.66], [0.0, 4.6, 9.35], [-2.3, 2.32, 9.04], [2.31, 4.62, 10.7], [0.0, 6.92, 10.73], [-2.31, 2.31, 12.32], [-0.0, 4.61, 12.34], [0.0, 6.92, 13.93], [2.31, 4.61, 13.93], [0.0, 4.61, 15.56], [2.31, 6.92, 15.56], [2.31, 4.61, 17.19], [0.0, 6.92, 17.19], [2.31, 6.92, 18.82], [0.0, 4.61, 18.82], [0.0, 6.92, 20.45], [2.31, 4.61, 20.45], [0.0, 4.61, 22.08], [2.31, 6.92, 22.08], [2.31, 4.61, 23.71], [0.0, 6.92, 23.71], [2.32, 6.83, 25.37], [0.02, 4.62, 25.28], [0.02, 6.93, 26.97], [2.3, 4.62, 27.03], [-0.34, 4.74, 28.86], [-2.3, 2.43, 28.53], [0.83, 6.96, 30.85], [-0.65, 7.57, 52.82], [1.57, 3.2, 52.61], [-2.89, 2.9, 52.67], [2.6, 5.35, 51.8], [-1.18, 5.33, 51.01], [1.8, 2.15, 50.81], [-2.8, 3.9, 50.83], [0.21, 0.71, 50.52], [0.73, 5.32, 49.4], [2.06, 3.23, 49.03], [-2.54, 2.77, 49.07], [-0.3, 7.71, 47.87], [-0.24, 3.04, 47.84], [-0.58, 5.4, 46.7], [-0.11, 0.77, 46.66], [-2.64, 4.07, 46.18], [1.95, 3.52, 45.23], [0.52, 5.13, 44.94], [3.4, 5.11, 44.91], [1.97, 6.72, 44.63], [-2.67, 6.17, 43.67], [-0.59, 4.85, 43.19], [-0.12, 0.22, 43.15], [-0.46, 2.59, 42.02], [-0.4, 7.15, 41.98], [1.85, 2.87, 40.85], [1.86, 7.01, 40.8], [3.18, 4.93, 40.32], [-0.88, 4.94, 39.37], [-2.48, 6.39, 39.09], [-2.5, 3.51, 39.05], [-4.09, 4.96, 38.77], [1.09, 4.97, 37.82], [2.4, 2.89, 37.34], [-2.21, 2.41, 37.29], [0.04, 7.37, 36.16], [0.1, 2.7, 36.12], [-0.21, 5.08, 34.89], [0.24, 0.46, 34.89], [-2.28, 3.7, 34.7], [2.35, 3.19, 33.33], [0.9, 4.81, 33.17], [3.79, 4.82, 33.14], [2.33, 6.47, 32.92], [-2.19, 6.45, 31.15], [-0.22, 4.7, 31.38], [-4.31, 4.71, 31.37], [2.33, 4.57, 29.76]], "relaxed_positions_A": [[0.0, 2.28, 7.66], [0.0, 9.21, 9.35], [2.31, 2.32, 9.04], [-2.3, 4.62, 10.7], [0.0, 2.3, 10.73], [-2.31, 6.92, 12.32], [4.61, 4.61, 12.34], [0.0, 2.31, 13.93], [-2.31, 4.61, 13.93], [0.0, 0.0, 15.56], [2.31, 2.31, 15.56], [-2.31, 4.61, 17.19], [0.0, 2.31, 17.19], [2.31, 2.31, 18.82], [0.0, 0.0, 18.82], [0.0, 2.31, 20.45], [-2.31, 4.61, 20.45], [0.0, 0.0, 22.08], [2.31, 2.31, 22.08], [-2.31, 4.61, 23.71], [0.0, 2.31, 23.71], [2.29, 2.37, 25.29], [4.59, 4.62, 25.33], [-0.04, 2.31, 27.01], [-2.31, 4.58, 26.82], [-4.28, 4.54, 28.8], [-2.35, 6.79, 28.52], [-0.21, 2.34, 30.43], [0.0, 6.89, 7.66], [0.0, 4.6, 9.35], [-2.3, 2.32, 9.04], [2.31, 4.62, 10.7], [0.0, 6.92, 10.73], [-2.31, 2.31, 12.32], [-0.0, 4.61, 12.34], [0.0, 6.92, 13.93], [2.31, 4.61, 13.93], [0.0, 4.61, 15.56], [2.31, 6.92, 15.56], [2.31, 4.61, 17.19], [0.0, 6.92, 17.19], [2.31, 6.92, 18.82], [0.0, 4.61, 18.82], [0.0, 6.92, 20.45], [2.31, 4.61, 20.45], [0.0, 4.61, 22.08], [2.31, 6.92, 22.08], [2.31, 4.61, 23.71], [0.0, 6.92, 23.71], [2.31, 6.84, 25.32], [0.02, 4.61, 25.33], [0.01, 6.93, 26.97], [2.3, 4.63, 27.04], [-0.34, 4.75, 28.81], [-2.31, 2.42, 28.59], [0.83, 6.95, 30.9], [-0.63, 7.6, 52.86], [1.59, 3.22, 52.66], [-2.87, 2.93, 52.72], [2.62, 5.38, 51.85], [-1.16, 5.35, 51.05], [1.82, 2.18, 50.86], [-2.78, 3.92, 50.88], [0.23, 0.74, 50.56], [0.75, 5.35, 49.45], [2.08, 3.26, 49.08], [-2.52, 2.8, 49.12], [-0.28, 7.74, 47.92], [-0.22, 3.07, 47.88], [-0.56, 5.43, 46.75], [-0.09, 0.8, 46.71], [-2.62, 4.1, 46.23], [1.97, 3.55, 45.27], [0.54, 5.16, 44.98], [3.42, 5.13, 44.96], [1.99, 6.75, 44.67], [-2.65, 6.2, 43.72], [-0.57, 4.88, 43.24], [-0.1, 0.25, 43.19], [-0.44, 2.62, 42.06], [-0.38, 7.17, 42.03], [1.87, 2.9, 40.89], [1.88, 7.04, 40.85], [3.2, 4.96, 40.37], [-0.86, 4.97, 39.41], [-2.46, 6.42, 39.13], [-2.48, 3.54, 39.1], [-4.07, 4.99, 38.81], [1.11, 5.0, 37.86], [2.42, 2.92, 37.38], [-2.18, 2.44, 37.33], [0.06, 7.4, 36.2], [0.13, 2.72, 36.17], [-0.18, 5.07, 35.03], [0.22, 0.47, 35.01], [-2.28, 3.81, 34.58], [2.37, 3.2, 33.43], [0.9, 4.8, 33.25], [3.8, 4.84, 33.21], [2.32, 6.46, 33.01], [-2.13, 6.49, 31.21], [-0.25, 4.66, 31.52], [-4.26, 4.72, 31.49], [2.33, 4.57, 29.79]], "largest_force_eV_per_A": 0.022}, "notes_on_the_results": {"warnings": ["Li₃Sb's bare levels, and so the dipole, are those of its partly filled plane, and may be far from a real surface's. So may the line-up, where the crystals hardly bond.", "Ag₂SiS₃'s bare levels, and so the dipole, are those of its partly filled plane, and may be far from a real surface's. So may the line-up, where the crystals hardly bond.", "The joined cell has rearranged, moving an atom of Ag in Ag₂SiS₃ by 3.2 Å, and another search could end elsewhere."]}, "run_times": ["structure search with the learned potential PET-MAD and D3 (104 atoms): 296 s on 16 vCPUs (AMD EPYC).", "r²SCAN+rVV10 potentials and edges of a bulk crystal in our DFT code, 2 runs (4 to 24 atoms): 6 to 13 s each on 16 vCPUs (AMD EPYC).", "HSE06 band edges of a bulk crystal in our DFT code (4 atoms): 6 s on 16 vCPUs (AMD EPYC).", "HSE06 band edges of a bulk crystal in our DFT code (24 atoms): 30 s on 60 vCPUs (AMD EPYC).", "r²SCAN+rVV10 relaxation of a slab in our DFT code, 5 runs (48 to 104 atoms): 53 to 999 s each on 16 vCPUs (AMD EPYC, Intel Xeon).", "r²SCAN+rVV10 single point of a slab in our DFT code, 5 runs (48 to 104 atoms): 22 to 171 s each on 16 vCPUs (AMD EPYC, Intel Xeon)."]}